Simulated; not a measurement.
{"title": "Al dissolved in Ta₄N₅", "series": ["Al in conducting nitrides, between the sites", "Al in conducting nitrides, on a metal's site", "Al in conducting nitrides, on a non-metal's site", "Guests in Ta₄N₅, between the sites", "Guests in Ta₄N₅, on the N site", "Guests in Ta₄N₅, on the Ta site"], "method": "Plane-wave PAW DFT in our DFT code, in a neutral periodic cell of the ideal crystal, of fixed size, at 0 K, with no zero-point energy or spin–orbit coupling. The learned potentials PET-MAD-S 1.6 and PET-OMat-S 1.0 proposed starting structures, and give none of the values. r²SCAN relaxed them with quicker settings: a 2×2×2 k-mesh, a smearing of 0.2 eV, coarser grids, larger cores for a host's late metals, and plane waves that fade out around 390 eV. r²SCAN's energies are single points at those structures, on a 5×5×5 mesh (interpolated from a coarser one) with that cutoff at 510 eV and a search for lower electronic and magnetic states, and are extrapolated from a smearing of 0.1 eV to none. PBEsol, RPBE and optB86b-vdW gave single points on the coarse mesh, with spin only where r²SCAN has moments and with those structures stretched to each one's own lattice, and take r²SCAN's correction for the mesh. Tantalum has 13 valence electrons.", "definitions": "A solution energy is that of putting one guest atom in the crystal, and is positive where that costs energy. The guest comes from face-centred cubic Al. A removed host atom goes to a reservoir at either of two limits. Each is where the host meets that pure element (body-centred cubic Ta; N₂ gas) or, if that comes first, where the other element's vacancies cost nothing. Each method has its own limits, which are named as in r²SCAN. These are outer bounds, which ignore antisites, the host's other compounds and any that the guest would form. A relaxation volume is by how much the defect would swell the crystal at a fixed shape (which the bulk modulus also assumes), from the cell's pressure. The strain energy is roughly what that swelling would take off the solution energy, and hasn't been taken off. A route's highest saddle includes the making of any vacancy, and so is its activation energy in equilibrium, along its easiest direction. Routes and sites that aren't listed aren't compared, and may be lower.", "known_errors": "These solution energies haven't been checked against measurements. Interstitials' barriers in compounds haven't been checked against measurements. In tests, a final mesh 1.6 times as dense moved 9 solution energies by 0.03 eV on average (0.9% of their size, and 0.06 eV at most). Cells of twice the size moved 15 solution energies by 0.05 eV on average (1.4% of their size, and 0.19 eV at most). VASP in our DFT code's place moved 9 solution energies by 0.01 eV on average (0.3% of their size, and 0.03 eV at most).", "host": {"name": "Ta₄N₅", "structure": "rock salt with ordered vacancies on a fifth of the metal sites", "space_group": "I4/m (87)", "r²SCAN lattice constants, Å": [6.864, 6.864, 4.267], "r²SCAN bulk modulus, GPa": 311, "supercell": "135 sites, at least 12.6 Å from their images", "formation energy, eV per atom": {"r²SCAN": -1.26, "PBEsol": -1.26, "RPBE": -0.89, "optB86b-vdW": -1.26}, "r²SCAN mean Bader charges, e": {"Ta": 2.19, "N": -1.75}, "r²SCAN chemical potentials, in eV from the pure elements'": {"Ta-rich": {"Ta": 0.0, "N": -2.27}, "N-rich (where Ta vacancies cost nothing)": {"Ta": -1.96, "N": -0.7}}}, "sites": {"on the Ta site": {"solution energy, eV": {"against pure Ta": {"r²SCAN": 0.25, "PBEsol": 0.74, "RPBE": 0.48, "optB86b-vdW": 0.54}, "Ta-rich": {"r²SCAN": 0.25, "PBEsol": 0.74, "RPBE": 0.48, "optB86b-vdW": 0.54}, "N-rich (where Ta vacancies cost nothing)": {"r²SCAN": -1.7, "PBEsol": -2.09, "RPBE": -1.29, "optB86b-vdW": -2.01}}, "agreement": "r²SCAN, PBEsol, RPBE and optB86b-vdW put its value against pure Ta from 0.25 to 0.74 eV, a spread of 196% of r²SCAN's value.", "in r²SCAN": {"guest's nearest atoms' distances, Å": {"N": [2.04, 2.04, 2.05, 2.05, 2.07, 2.07]}, "guest's Bader charge, e": 2.55, "guest's Bader volume, Å³": 3.4, "guest's moment, μB": 0.0, "relaxation volume, Å³": -3.1, "those distances in the perfect crystal, Å": {"N": [2.07, 2.14, 2.14, 2.17, 2.2, 2.21]}, "guest's distance from the site, Å": 0.11, "largest move of a host atom, Å": 0.13, "strain energy of the fixed cell, eV": 0.01, "atoms around the guest (x y z from it, Å)": "N 0.09 -0.09 2.04; N 0.09 -0.09 -2.04; N 0.69 1.93 0.00; N -1.92 0.72 0.00; N -0.54 -1.99 0.00; N 1.95 -0.69 0.00; Ta -1.97 0.56 2.16; Ta -1.97 0.56 -2.16; Ta 2.62 1.42 0.00; Ta -1.12 2.77 0.00; Ta -0.73 -2.11 2.15; Ta -0.73 -2.11 -2.16; Ta 2.21 -0.66 2.09; Ta 2.21 -0.66 -2.09; Ta 1.47 -2.85 0.00"}}, "on the N site": {"solution energy, eV": {"against pure N": {"r²SCAN": 3.06, "PBEsol": 2.85, "RPBE": 2.61, "optB86b-vdW": 2.91}, "Ta-rich": {"r²SCAN": 0.79, "PBEsol": 0.59, "RPBE": 1.0, "optB86b-vdW": 0.64}, "N-rich (where Ta vacancies cost nothing)": {"r²SCAN": 2.36, "PBEsol": 2.85, "RPBE": 2.41, "optB86b-vdW": 2.68}}, "agreement": "r²SCAN, PBEsol, RPBE and optB86b-vdW put its value against pure N from 2.61 to 3.06 eV, a spread of 15% of r²SCAN's value.", "in r²SCAN": {"guest's nearest atoms' distances, Å": {"N": [2.03, 2.04, 2.05, 2.05, 2.1]}, "guest's Bader charge, e": 2.21, "guest's Bader volume, Å³": 5.0, "guest's moment, μB": 0.0, "relaxation volume, Å³": 1.5, "those distances in the perfect crystal, Å": {"Ta": [2.14, 2.14, 2.17, 2.2, 2.21]}, "guest's distance from the site, Å": 2.19, "largest move of a host atom, Å": 0.18, "strain energy of the fixed cell, eV": 0.0, "atoms around the guest (x y z from it, Å)": "N 0.03 -0.01 -2.03; N 0.03 -0.02 2.04; N 1.95 -0.62 0.00; N 0.65 1.94 0.00; N -0.57 -2.02 0.00; Ta -2.00 0.68 2.11; Ta -2.00 0.68 -2.11; Ta -0.76 -1.99 2.20; Ta -1.48 2.68 0.00; Ta -0.76 -1.99 -2.21; Ta 0.79 1.95 -2.23; Ta 0.79 1.94 2.24; Ta -2.72 -1.42 0.01; Ta 2.00 -0.82 -2.21; Ta 2.00 -0.82 2.21; Ta 2.80 1.51 -0.01; Ta 1.55 -2.81 0.00", "each Wyckoff site's energy over the lowest, with the quicker settings, eV": [["2b", 1.55], ["8h", 0.0]]}}, "added, as an interstitial": {"solution energy, eV": {"r²SCAN": 0.43, "PBEsol": 0.24, "RPBE": 0.8, "optB86b-vdW": 0.25}, "agreement": "r²SCAN, PBEsol, RPBE and optB86b-vdW put it from 0.24 to 0.80 eV, a spread of 130% of r²SCAN's value.", "in r²SCAN": {"form": "The guest lies off the sites, 2.13 Å from the nearest.", "guest's nearest atoms' distances, Å": {"N": [2.03, 2.03, 2.03, 2.03, 2.03, 2.03]}, "guest's Bader charge, e": 2.53, "guest's Bader volume, Å³": 3.3, "guest's moment, μB": 0.0, "relaxation volume, Å³": 3.8, "atoms around the guest (x y z from it, Å)": "N -0.58 -1.94 0.00; N -1.94 0.58 0.00; N 1.94 -0.58 0.00; N 0.58 1.94 0.00; N 0.00 0.00 -2.03; N 0.00 0.00 2.03; Ta 1.98 -0.77 2.21; Ta -1.98 0.77 -2.21; Ta -0.77 -1.99 -2.21; Ta 0.77 1.98 2.21; Ta 0.77 1.98 -2.21; Ta -0.77 -1.98 2.21; Ta 1.98 -0.77 -2.21; Ta -1.99 0.77 2.21; Ta -1.54 2.77 0.00; Ta 2.77 1.54 0.00; Ta -2.77 -1.54 0.00; Ta 1.54 -2.77 0.00", "strain energy of the fixed cell, eV": 0.01}}}, "compared": {"Ta-rich": {"lowest of these sites": {"r²SCAN": "Ta site", "PBEsol": "interstitial", "RPBE": "Ta site", "optB86b-vdW": "interstitial"}, "each route's highest saddle over the guest on its lowest site, eV": {"as an interstitial": {"r²SCAN": 4.83, "PBEsol": 5.14, "RPBE": 4.83, "optB86b-vdW": 4.89}}}, "N-rich (where Ta vacancies cost nothing)": {"lowest of these sites": {"r²SCAN": "Ta site", "PBEsol": "Ta site", "RPBE": "Ta site", "optB86b-vdW": "Ta site"}, "each route's highest saddle over the guest on its lowest site, eV": {"as an interstitial": {"r²SCAN": 6.78, "PBEsol": 7.47, "RPBE": 6.59, "optB86b-vdW": 7.15}}}}, "run_times": ["r²SCAN relaxation of the perfect supercell, in our DFT code (135 atoms): 188 s on 16 vCPUs (AMD EPYC).", "r²SCAN single points at the full cutoff, on the fine mesh with a search for lower electronic states, and on the coarse mesh, in our DFT code, 6 runs (135 to 136 atoms): 647 to 1,939 s each on 16 vCPUs (AMD EPYC, Intel Xeon).", "single points in PBEsol, RPBE, optB86b-vdW, in our DFT code, 4 runs (135 to 136 atoms): 196 to 1,300 s each on 8 vCPUs (AMD EPYC).", "relaxations of a reference crystal or molecule in each functional, in our DFT code, 8 runs (1 to 9 atoms): 4 to 170 s each on 8 vCPUs (AMD EPYC).", "a search for single sites' forms with the learned potential PET-MAD-S 1.6, which only proposes structures, 2 runs (135 atoms): 126 to 314 s each on 4 vCPUs (AMD EPYC).", "r²SCAN relaxations of one site, in our DFT code, 2 runs (135 atoms): 162 to 697 s each on 8 vCPUs (AMD EPYC).", "a search for forms and paths with the learned potential PET-MAD-S 1.6, which only proposes structures (136 atoms): 2,205 s on 8 vCPUs (AMD EPYC).", "a stretch of the search for the lowest path, which is many r²SCAN relaxations and elastic bands, in our DFT code, 8 runs (136 atoms): 1,755 to 3,231 s each on 16 vCPUs (AMD EPYC, Intel Xeon).", "a search for forms and paths with the learned potential PET-OMat-S 1.0, which only proposes structures (136 atoms): 2,397 s on 8 vCPUs (AMD EPYC).", "single points in HSE06, in our DFT code (136 atoms): 62 s on one H200."]}